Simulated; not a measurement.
{"formula": "MnNbTe5", "space_group": "Cmcm", "property": "altermagnetism and spin splitting", "method": {"name": "r²SCAN+rVV10", "program": "dft", "known_error": "Its classing of a given order agreed with a second analysis for all 137 antiferromagnets in our tests, so it is as sure as the calculated order and structure."}, "notes": ["The values leave out spin–orbit coupling.", "The remaining notes are on the crystal's structure and ground state.", "A non-collinear magnetic order, of which none was calculated, may be lower.", "r²SCAN+rVV10 can give a metal moments that are too large, or that the real one lacks, and can choose the wrong order."], "caution": "The crystal's structure or ground state is in some doubt; see the notes after the results.", "structure": {"cell": {"a": 3.707, "b": 13.635, "c": 15.464}, "sites": [["Mn", "4a", 0, 0, 0], ["Nb", "4c", 0, 0.4883, 0.25], ["Te", "4c", 0, 0.8317, 0.25], ["Te", "8f", 0, 0.1013, 0.1476], ["Te", "8f", 0, 0.386, 0.0785]], "relaxed_in": "r²SCAN+rVV10", "starting_structure": "a guess, made by putting other elements into another crystal's structure, and relaxing or resizing it with learned potentials"}, "values": {"is_altermagnet": false, "largest_spin_moment_within_a_sphere_μB": 3.57, "best_other_order_less_best_altermagnet_meV_per_magnetic_atom": -5.5}, "ground_state": {"method": "r²SCAN+rVV10", "program": "dft", "energy_above_hull_meV_per_atom": 30, "magnetic_order": "antiferromagnetic"}, "notes_on_the_results": {"notes": ["In the calculated order, spins are parallel out to 3.71 Å, and opposed in all of the Mn–Mn pairs at 7.06 Å and in none at 7.41 Å. The real crystal's pattern can be another.", "It isn't an altermagnet, since a translation takes one spin's atoms to the other's, which makes the two spins' bands the same at every k-point. Of the orders that were searched, the best altermagnet lies 5.5 meV per Mn higher. That compares the best order of each sort on the structure and k-points of the search's rougher runs, and so leaves out what each gains by relaxing.", "The remaining notes are on the crystal's structure and ground state.", "Another structure of this formula, one built by analogy with a form of CrNbSe₅, in space group P2_1/m, lies 17 meV per atom below the crystal."]}}